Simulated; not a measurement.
{"formula": "Ba2CmRuO6", "space_group": "Fm-3m", "property": "effective masses", "method": {"name": "r²SCAN without spin–orbit coupling or phonons, as the bare bands' conductivity masses, averaged over each edge's carriers at 300 K", "program": "The DFT code and BoltzTraP2 26.3.1", "known_error": "We have no test on magnets or on f bands, whose masses depend strongly on the functional."}, "notes": ["The distance to the next band is the least at one k-point, among the states within 0.1 eV of the edge.", "A density-of-states mass is that of one band with both spins which would hold as many carriers.", "The moments are held in their order, which a real crystal may have lost at 300 K. Another order, even of nearly the same energy, can halve or double a heavy mass.", "In reality an actinide's 5f bands are much changed by spin–orbit coupling and by correlation, which are left out, so the figures for any edge that is made of them are only a rough guide.", "The remaining notes are on the crystal's structure and ground state.", "Nearly all the compounds of Cm from which the hull is built are copies of like elements' compounds, so a missing competing phase is likelier than usual.", "With spin–orbit coupling a gap in r²SCAN is usually too narrow, so it needn't be nearer the real one than the gap without.", "The magnetic orders were compared without spin–orbit coupling, which is strong on Ru, and can change which is lowest.", "r²SCAN can choose the wrong magnetic order, or give one to a crystal that really has none."], "caution": "Some of these results are doubtful; see the notes after them.", "structure": {"cell": {"a": 8.452}, "sites": [["Ba", "8c", 0.25, 0.25, 0.25], ["Cm", "4a", 0, 0, 0], ["Ru", "4b", 0.5, 0.5, 0.5], ["O", "24e", 0.2682, 0, 0]], "relaxed_in": "r²SCAN", "starting_structure": "a guess, made by putting other elements into another crystal's structure, with its cell estimated from like compounds, by learned potentials and a fit to DFT's volumes"}, "values": {"electron_mass_mₑ": 0.43, "electron_density_of_states_mass_mₑ": 0.9, "effective_density_of_conduction_states_at_300_K_per_cm3": 2.2e+19, "conduction_bottom_at": "X", "distance_to_the_next_conduction_band_of_its_spin_eV": 0.84, "distance_to_the_conduction_bottom_of_the_other_spin_eV": 2.71, "hole_mass_mₑ": 0.8, "hole_density_of_states_mass_mₑ": 1.6, "effective_density_of_valence_states_at_300_K_per_cm3": 5.2e+19, "valence_top_at": "Γ", "distance_to_the_next_valence_band_of_its_spin_eV": 0.0, "distance_to_the_valence_top_of_the_other_spin_eV": 0.36}, "ground_state": {"method": "r²SCAN", "program": "dft", "energy_above_hull_meV_per_atom": 0, "magnetic_order": "ferrimagnetic"}, "notes_on_the_results": {"notes": ["Spin–orbit coupling, which is left out, takes much of r²SCAN's gap, so the real masses may be far from these, and even several times lighter.", "Three bands of one spin meet at the valence top, to within 5 meV.", "The gap of these bands, 0.42 eV, is well under HSE06's, 1.49, but HSE06 can overstate the gaps of such compounds, so either may be the nearer.", "The real crystal may be a metal, without these band edges.", "The remaining notes are on the crystal's structure and ground state.", "Without a U, the gap in r²SCAN of a compound with moments on an open d shell can be several times too narrow."]}, "run_times": {"this_property": ["r²SCAN single point with band energies (10 atoms, 7×7×7 k-mesh, bands at 20 k-points, spin-polarised): 15 s on 4 vCPUs (AMD EPYC).", "r²SCAN single point with band energies, 5 runs (10 atoms, 7×7×7 k-mesh, spin-polarised): from 15 s to 38 s (both of those: bands at 320 k-points) on 16 vCPUs, summing to 2.0 min.", "BoltzTraP2, band interpolation and Boltzmann transport (10 atoms, 8 bands, 457 irreducible k-points): 19 s on 4 vCPUs (AMD EPYC).", "Together these used 35 vCPU-minutes."]}}